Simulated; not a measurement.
{"property": "the binding of an adsorbed atom to a step, and its effect on the step's energy", "crystal": "hcp Ru", "terrace": "(0001)", "step": "the B step (close-packed, with a triangular microfacet)", "guest": "H", "series": ["Adsorbed atoms at the B step (close-packed, with a triangular microfacet) on Ru(0001), by the guest", "H adsorbed at steps, by the surface and its step"], "method": "Plane-wave PAW DFT in VASP 6.6.1, in r²SCAN+rVV10, PBEsol and RPBE, with the datasets H and Ru (made for PBE), a cutoff of 400 eV and 0.3 eV of first-order Methfessel–Paxton smearing, from which the energies are extrapolated to none. In rVV10, b is 11.95. PBEsol relaxed the atoms, keeping their symmetry, until no force passed 0.019 eV/Å, with rough real-space projectors and 5 k-points in the whole zone. Each method's energy is a single point on that structure, stretched to the method's own bulk lattice, on 9 k-points in PBEsol and as dense a mesh in the others. The runs have no spin. There is no spin–orbit, zero-point or thermal term. No reconstruction was tried, though some real faces and edges have one. The slab is a (01-19) vicinal face of 138 atoms, about 5 layers thick with its lowest 69 atoms held, whose terraces are 10.5 Å wide on average, between A and B steps in turn. It has one guest in each 8.1 Å along the steps. All sites share that cell and k-mesh, and the single points have a dipole correction.", "definitions": "The guest was relaxed from 4 hollow, bridge and top sites in the terrace's middle, and from 7 at the step: the hollows beside its edge or its foot, which is the lower terrace's first bare row, and the edge's bridges and tops. Of those starts, 1 was stopped after at most 15 steps, while still moving and over 0.5 eV above the lowest at the same place. Starts that ended alike are listed once, and one that slid to a repeat of a terrace's site nearer to a step is left out, though it can lie lower. Up to three sites at each place, within 0.15 eV of its lowest, then had each method's single point. No vibrations were calculated, so some sites may be saddles. Sites under the surface, at kinks or in place of a host's atom weren't tried, and may lie lower. The binding is the lowest energy in the terrace's middle less the lowest at the step, so a positive one means that the guest gathers at steps. The ratio of occupancies is the Boltzmann factor of that alone, for dilute guests in equilibrium. The change in the step's energy is for moving one guest from the terraces to each 8.1 Å of step. Distances are PBEsol's, with the edge and the terrace's plane taken at the unrelaxed sites, and neighbours' coordinates are along the step, across it towards the lower terrace, and up from the terrace. A change in the work function is from the clean slab's, is converged only to about 0.04 eV, and is left out where a run's density hadn't settled enough for that.", "known_errors": "This method missed our check against 30 observations of whether a guest gathers at steps, which asked it to beat always guessing steps. The sign of r²SCAN+rVV10's binding was right in 27 of the 29 that it was run on, and PBEsol's and RPBE's in 28 of 30, exactly as many as by that guess. Every wrong sign was that of a binding within about 0.06 eV of zero, and r²SCAN+rVV10's for Fe in Pt compared unlike magnetic states. The test is weak: only two of the observed guests stay on terraces, several were seen as rows and not as single atoms, and it doesn't test the binding's size. Those counts are for our usual k-mesh. On a denser one, r²SCAN+rVV10's binding of S on Cu(100) goes from just under zero to 0.02 eV, which makes that sign wrong too. The cell's size is the largest numerical error that we found. In PBEsol tests of guests on Cu, Mo and Ru, terraces about 1.5 times as wide moved the binding by 0.01 to 0.12 eV, which is 5 to 40% of those over 0.1 eV. From five to seven layers, that of Cu in Mo ranged from 0.30 to 0.35 eV. From five to eight, that of In in Cu fell from 0.13 to 0.09 eV, though on a denser k-mesh only from 0.11 to 0.10. Denser meshes moved four guests' bindings by at most 0.02 eV (17%), but that of S on a thinner slab of Cu(100) from 0.03 to 0.06 eV. For 40 guests on Cu and Ag that we chose for their sensitivity to the mesh, one 1.4 times as dense each way as our usual one moved the bindings by a median of 0.03 eV and by at most 0.05 eV, and those over 0.1 eV by 4 to 30%. On Al, a mesh 1.7 times as dense each way as our usual one moved them by up to 0.05 eV, which took that of Ag from 0.25 to 0.20 eV (20%). Relaxing in each method moved those of In and O on Cu, which have no spin, by under 0.01 eV (5%). In r²SCAN+rVV10 it lowered that of Mo in Cu, whose moment differs between methods, by 0.03 eV (19%). Randomly moved starts found no lower site in four cases.", "binding_to_the_step_eV": {"r²SCAN+rVV10": 0.04, "PBEsol": 0.03, "RPBE": 0.04}, "agreement": "Its sign is too close to tell in at least one method, which is within 0.05 eV of zero.", "lowest_at_the_step": {"r²SCAN+rVV10": "site 4", "PBEsol": "site 4", "RPBE": "site 4"}, "check_of_the_k_mesh": "On the relaxations' mesh, which is about 1.5 times as coarse each way, PBEsol's binding changes by +15 meV (47%), and its energies relative to the terrace by up to 15 meV. The values' own mesh usually errs by much less.", "log10_of_the_ratio_of_the_best_step_site's_occupancy_to_the_best_terrace_site's": {"25 °C": {"r²SCAN+rVV10": 0.6, "PBEsol": 0.6, "RPBE": 0.6}, "200 °C": {"r²SCAN+rVV10": 0.4, "PBEsol": 0.3, "RPBE": 0.4}, "400 °C": {"r²SCAN+rVV10": 0.3, "PBEsol": 0.2, "RPBE": 0.3}}, "change_in_the_step's_energy_at_this_coverage_meV_per_ang": {"r²SCAN+rVV10": -5, "PBEsol": -4, "RPBE": -5}, "clean_A_and_B_steps_mean_energy_from_thicker_slabs_meV_per_ang": {"r²SCAN+rVV10": 229, "PBEsol": 230, "RPBE": 187}, "sites": [{"site": 1, "place": "on the terrace, in an fcc hollow", "nearest_atoms": "3 Ru of the terrace at 1.89 to 1.90 Å", "above_the_terrace's_plane_ang": 1.03, "energy_relative_to_the_lowest_on_the_terrace_eV": {"r²SCAN+rVV10": 0.0, "PBEsol": 0.0, "RPBE": 0.0}, "neighbours_from_the_guest_ang": ["Ru -1.35 0.76 -1.08", "Ru 1.35 0.76 -1.08", "Ru 0.00 -1.57 -1.07"]}, {"site": 2, "place": "on the terrace, in an hcp hollow", "nearest_atoms": "3 Ru of the terrace at 1.88 to 1.89 Å", "above_the_terrace's_plane_ang": 1.02, "energy_relative_to_the_lowest_on_the_terrace_eV": {"r²SCAN+rVV10": 0.09, "PBEsol": 0.08, "RPBE": 0.08}}, {"site": 3, "place": "on the terrace", "nearest_atoms": "1 Ru of the terrace at 1.64 Å", "above_the_terrace's_plane_ang": 1.58, "energy_above_this_place's_lowest_in_the_relaxations_eV": {"PBEsol": 0.49}}, {"site": 4, "place": "at the step, in an fcc hollow", "nearest_atoms": "2 Ru of the edge at 1.88 Å and 1 Ru of the terrace at 1.94 Å", "beyond_the_edge_ang": -0.73, "above_the_edge_ang": 1.02, "energy_relative_to_the_lowest_on_the_terrace_eV": {"r²SCAN+rVV10": -0.04, "PBEsol": -0.03, "RPBE": -0.04}, "neighbours_from_the_guest_ang": ["Ru -1.37 0.63 -1.13", "Ru 1.37 0.63 -1.13", "Ru 0.00 -1.60 -1.10"]}, {"site": 5, "place": "at the step, in an hcp hollow", "nearest_atoms": "1 Ru of the edge at 1.89 Å and 2 Ru of the terrace at 1.92 Å", "beyond_the_edge_ang": -1.58, "above_the_edge_ang": 1.07, "energy_above_this_place's_lowest_in_the_relaxations_eV": {"PBEsol": 0.19}}, {"site": 6, "place": "at the step", "nearest_atoms": "2 Ru of the edge at 1.88 Å and 1 Ru of the foot at 1.90 Å", "beyond_the_edge_ang": 1.14, "above_the_edge_ang": -0.22, "energy_above_this_place's_lowest_in_the_relaxations_eV": {"PBEsol": 0.22}}, {"site": 7, "place": "at the step, in an hcp hollow", "nearest_atoms": "1 Ru of the foot at 1.87 Å and 2 Ru of the terrace at 1.88 Å", "beyond_the_edge_ang": 2.41, "above_the_edge_ang": -1.11, "energy_above_this_place's_lowest_in_the_relaxations_eV": {"PBEsol": 0.24}}, {"site": 8, "place": "at the step", "nearest_atoms": "1 Ru of the terrace at 1.93 Å, 2 Ru of the foot at 1.97 Å and 1 Ru of the edge at 1.98 Å", "beyond_the_edge_ang": 1.65, "above_the_edge_ang": -0.94, "energy_above_this_place's_lowest_in_the_relaxations_eV": {"PBEsol": 0.32}}], "clean_slab_in_PBEsol": {"work_function_eV": 4.86, "atom_of_the_terrace": {"neighbours_within_3.1_ang": 9, "filled_d_states'_centre_relative_to_the_Fermi_level_eV": -2.71}, "atom_of_the_foot": {"neighbours_within_3.1_ang": 11, "filled_d_states'_centre_relative_to_the_Fermi_level_eV": -3.09}, "atom_of_the_edge": {"neighbours_within_3.1_ang": 7, "filled_d_states'_centre_relative_to_the_Fermi_level_eV": -2.6}}, "bulk_lattices_ang": {"r²SCAN+rVV10": {"a": 2.701, "c": 4.253}, "PBEsol": {"a": 2.687, "c": 4.235}, "RPBE": {"a": 2.728, "c": 4.299}}, "run_times": ["r²SCAN+rVV10 fit of a bulk lattice, in VASP (2 atoms): 517 s on 16 vCPUs (AMD EPYC).", "PBEsol fit of a bulk lattice, in VASP (2 atoms): 189 s on 16 vCPUs (AMD EPYC).", "RPBE fit of a bulk lattice, in VASP (2 atoms): 158 s on 16 vCPUs (AMD EPYC).", "PBEsol relaxation of a slab, in VASP, 18 runs (46 to 139 atoms): 730 to 6,480 s each on 32 vCPUs (AMD EPYC, Intel Xeon).", "PBEsol relaxation of a slab, in VASP, which ended unfinished, 8 runs (139 atoms): 3,307 to 7,512 s each on 32 vCPUs (AMD EPYC, Intel Xeon).", "PBEsol single point of a slab, in VASP, 8 runs (138 to 139 atoms): 1,133 to 4,077 s each on 32 vCPUs (AMD EPYC).", "r²SCAN+rVV10 single point of a slab, in VASP, 6 runs (139 atoms): 2,137 to 4,490 s each on 32 vCPUs (AMD EPYC, Intel Xeon).", "RPBE single point of a slab, in VASP, 6 runs (139 atoms): 1,849 to 2,778 s each on 32 vCPUs (AMD EPYC, Intel Xeon)."]}